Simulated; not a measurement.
{"material": "amorphous Si₈₆La₁₄ oxynitride with 29% N", "family": "silicate, aluminate and oxynitride glasses", "design": {"Al": 0, "Mg": 0, "Sr": 0, "La": 14, "Y": 0, "Sc": 0, "Ta": 0, "Ti": 0, "nitrogen": 29}, "nominal_atomic_percent": {"Si": 32.02, "La": 5.21, "O": 44.56, "N": 18.2}, "method": "One small cell of this glass, which a learned potential quenched from the melt. r²SCAN in the DFT code relaxed the atoms without spin, in a cell whose volume the potential had set, and HSE06 was run on the result. A gap lies between a cell's highest filled and lowest empty levels at Γ, so tail and defect states count. The formation energy is from the elements' crystals and O₂ and N₂ molecules, with no correction. The quench is many orders of magnitude faster than any real melt's, and the glass has no hydrogen or pores, so a deposited film may be denser or lighter. This composition may crystallise, unmix or lose nitrogen when it is really melted.", "check_against_measurements": "None of these values has been checked against measurements.", "atoms_in_the_cell": {"La": 4, "N": 14, "O": 35, "Si": 25}, "shows_crystalline_order": false, "formation_energy_ev_per_atom": -2.417, "r2scan_gap_ev": 3.595, "hse06_gap_ev": 5.168, "relaxation": {"converged": true, "steps": 7, "energy_change_ev": -0.123, "largest_force_left_ev_per_angstrom": 0.034}, "structure_from_the_learned_potential": {"cubic_cell_side_angstrom": 10.188, "positions_angstrom": {"La": [[2.653, 2.779, 1.199], [8.602, 9.168, 0.206], [5.694, 6.253, 5.549], [1.261, 4.355, 8.354]], "N": [[2.713, 7.785, 1.204], [3.526, 1.717, 5.144], [7.824, 9.147, 3.181], [5.163, 8.764, 2.052], [0.773, 2.001, 9.59], [0.272, 3.928, 1.205], [0.156, 0.077, 4.473], [3.827, 0.821, 0.616], [1.276, 1.36, 6.883], [2.88, 9.58, 3.418], [4.358, 4.383, 4.119], [4.902, 9.338, 9.328], [7.96, 9.682, 5.59], [1.699, 4.802, 3.477]], "O": [[8.922, 1.494, 1.362], [0.295, 5.273, 5.874], [8.907, 1.671, 6.448], [3.454, 5.191, 1.584], [4.956, 3.535, 6.59], [5.421, 10.009, 4.517], [8.582, 3.114, 9.562], [7.381, 7.57, 1.099], [7.071, 10.118, 8.036], [7.162, 5.249, 10.021], [5.479, 5.447, 8.09], [3.439, 3.746, 8.854], [6.851, 3.113, 1.375], [3.208, 9.67, 6.05], [3.607, 6.941, 3.58], [0.371, 2.831, 4.789], [9.628, 7.534, 4.752], [0.55, 9.152, 2.098], [9.59, 10.1, 8.133], [6.399, 6.83, 3.534], [6.595, 0.515, 1.017], [0.408, 6.562, 1.902], [2.457, 3.987, 6.006], [6.011, 3.068, 9.031], [9.291, 5.124, 3.589], [7.874, 5.776, 5.841], [7.161, 1.501, 3.502], [2.26, 5.964, 9.479], [1.449, 1.491, 2.498], [5.404, 8.217, 6.769], [6.908, 7.629, 8.773], [3.808, 1.263, 7.942], [2.036, 9.915, 8.88], [4.853, 6.609, 0.036], [0.232, 8.062, 9.983]], "Si": [[2.914, 0.988, 6.616], [5.968, 8.848, 8.102], [9.205, 5.96, 5.008], [0.83, 0.762, 8.45], [6.156, 6.303, 9.36], [3.33, 5.344, 3.244], [5.123, 9.928, 0.782], [1.009, 7.851, 1.163], [3.839, 0.08, 4.644], [4.884, 3.881, 8.185], [6.98, 0.031, 4.253], [6.686, 7.966, 2.474], [9.088, 9.027, 4.438], [1.183, 4.21, 4.977], [7.368, 1.673, 1.899], [3.312, 6.393, 0.406], [9.769, 2.629, 0.432], [3.572, 0.239, 9.224], [3.909, 3.366, 5.34], [0.29, 5.055, 2.437], [7.14, 3.648, 10.04], [8.329, 0.259, 7.06], [1.284, 0.041, 3.117], [0.127, 1.447, 5.579], [3.61, 8.273, 2.577]]}}, "structure_relaxed_by_dft": {"cubic_cell_side_angstrom": 10.188, "positions_angstrom": {"La": [[2.662, 2.744, 1.25], [8.588, 9.201, 0.182], [5.703, 6.236, 5.531], [1.271, 4.399, 8.39]], "N": [[2.719, 7.803, 1.211], [3.54, 1.716, 5.182], [7.84, 9.151, 3.171], [5.192, 8.747, 2.062], [0.744, 1.96, 9.611], [0.29, 3.947, 1.16], [0.169, 0.063, 4.494], [3.826, 0.799, 0.626], [1.28, 1.358, 6.9], [2.906, 9.582, 3.427], [4.341, 4.355, 4.075], [4.926, 9.335, 9.321], [7.958, 9.652, 5.584], [1.679, 4.801, 3.471]], "O": [[8.905, 1.524, 1.392], [0.27, 5.272, 5.852], [8.907, 1.646, 6.449], [3.41, 5.194, 1.565], [4.939, 3.597, 6.571], [5.419, 10.01, 4.53], [8.549, 3.094, 9.568], [7.41, 7.575, 1.08], [7.096, 10.112, 8.038], [7.16, 5.244, 10.03], [5.457, 5.476, 8.107], [3.42, 3.76, 8.837], [6.804, 3.102, 1.366], [3.185, 9.672, 6.064], [3.637, 6.926, 3.574], [0.377, 2.825, 4.814], [9.624, 7.521, 4.693], [0.559, 9.163, 2.115], [9.609, 10.059, 8.111], [6.471, 6.811, 3.533], [6.595, 0.515, 1.005], [0.41, 6.571, 1.894], [2.447, 4.003, 6.007], [5.968, 3.095, 9.028], [9.262, 5.118, 3.552], [7.887, 5.788, 5.847], [7.118, 1.496, 3.5], [2.259, 6.026, 9.465], [1.468, 1.497, 2.584], [5.439, 8.243, 6.732], [6.912, 7.622, 8.763], [3.82, 1.254, 7.952], [2.056, 9.905, 8.874], [4.862, 6.625, 0.066], [0.237, 8.083, 9.994]], "Si": [[2.918, 0.989, 6.634], [5.978, 8.837, 8.078], [9.179, 5.957, 4.97], [0.834, 0.731, 8.456], [6.156, 6.313, 9.371], [3.312, 5.337, 3.223], [5.135, 9.916, 0.789], [1.015, 7.872, 1.17], [3.84, 0.077, 4.676], [4.867, 3.919, 8.167], [6.982, 0.015, 4.246], [6.727, 7.948, 2.474], [9.091, 9.02, 4.427], [1.175, 4.216, 4.978], [7.347, 1.674, 1.903], [3.309, 6.408, 0.412], [9.752, 2.632, 0.433], [3.586, 0.225, 9.23], [3.891, 3.376, 5.324], [0.277, 5.062, 2.417], [7.106, 3.642, 10.038], [8.348, 0.23, 7.054], [1.298, 0.029, 3.143], [0.13, 1.442, 5.592], [3.63, 8.272, 2.587]]}}, "run_times": ["a learned potential's quench at 7 K/ps in LAMMPS, 4 melts to a run, 4 runs (400 to 403 atoms): 3,298 to 3,952 s each on 4 vCPUs (Intel Xeon).", "a learned potential's quench of 6 small cells in LAMMPS (78 atoms): 252 s on 4 vCPUs (AMD EPYC).", "r²SCAN relaxation, 6 runs (78 to 80 atoms): 26 to 116 s each on 16 vCPUs (Intel Xeon).", "r²SCAN single point, 6 runs (78 to 80 atoms): 10 to 14 s each on 16 vCPUs (Intel Xeon).", "HSE06 single point, 6 runs (78 to 80 atoms): 22 to 34 s each on 16 vCPUs (Intel Xeon)."]}